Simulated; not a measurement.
{"series": "Sc in conducting nitrides, between the sites", "what_changes": "the host", "about": "These values are gathered from the members' own records, and the series may have further members that aren't given here. A pair of members is compared in the methods that have both. The methods disagree on it if two put it in opposite orders, each by more than any stated margin, and it's otherwise too close to tell if one is within that margin. Signs are counted likewise. A percentage is null where the mean size is within the margin. Agreement between methods doesn't show that they're right.", "quantities": [{"quantity": "the solution energy from the guest's element, in eV", "methods_and_checks": ["Calculated in the DFT code at 0 K, at r²SCAN's structures, which began from a learned potential's search. The other methods are single points. These solution energies haven't been checked against measurements."], "members": [{"member": "Ta₄N₅", "r²SCAN": -1.65, "PBEsol": -1.91, "RPBE": -1.17, "optB86b-vdW": -1.87}, {"member": "Ta₅N₆", "note": "Its own record lists a doubt.", "r²SCAN": -1.38, "PBEsol": -1.62, "RPBE": -0.92, "optB86b-vdW": -1.64}, {"member": "NbO-type WN", "r²SCAN": -2.51, "PBEsol": -2.81, "RPBE": -2.12, "optB86b-vdW": -2.77}], "agreement": {"margin": 0.05, "all methods": {"on_each_member's_sign": {"agree": 3, "disagree": 0}, "on_each_pair's_order": {"agree": 3, "disagree": 0}}, "PBEsol against r²SCAN": {"on_each_member's_sign": {"agree": 3, "disagree": 0}, "on_each_pair's_order": {"agree": 3, "disagree": 0}, "mean_difference": -0.267, "mean_absolute_difference_as_percent_of_the_mean_size": 14.4, "mean_absolute_difference_in_changes_between_members_as_percent_of_their_mean_size": 5.3}, "RPBE against r²SCAN": {"on_each_member's_sign": {"agree": 3, "disagree": 0}, "on_each_pair's_order": {"agree": 3, "disagree": 0}, "mean_difference": 0.443, "mean_absolute_difference_as_percent_of_the_mean_size": 24.0, "mean_absolute_difference_in_changes_between_members_as_percent_of_their_mean_size": 8.0}, "optB86b-vdW against r²SCAN": {"on_each_member's_sign": {"agree": 3, "disagree": 0}, "on_each_pair's_order": {"agree": 3, "disagree": 0}, "mean_difference": -0.247, "mean_absolute_difference_as_percent_of_the_mean_size": 13.4, "mean_absolute_difference_in_changes_between_members_as_percent_of_their_mean_size": 3.5}}}, {"quantity": "the migration barrier as an interstitial, along the easiest direction, in eV", "methods_and_checks": ["Calculated in the DFT code at 0 K, at r²SCAN's structures, which began from a learned potential's search. The other methods are single points. Interstitials' barriers in compounds haven't been checked against measurements."], "members": [{"member": "Ta₄N₅", "note": "Its own record lists a doubt.", "r²SCAN": 5.05, "PBEsol": 5.64, "RPBE": 4.91, "optB86b-vdW": 5.37}, {"member": "Ta₅N₆", "note": "Its own record lists a doubt.", "PBEsol": 4.86, "RPBE": 4.22, "optB86b-vdW": 4.64}, {"member": "NbO-type WN", "note": "Its own record lists a doubt.", "r²SCAN": 7.39, "PBEsol": 7.37, "RPBE": 6.87, "optB86b-vdW": 7.22}]}]}